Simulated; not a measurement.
{"formula": "Y5GaS9", "space_group": "P-1", "property": "surface energy and band edges", "of": {"face": "(0 0 1)", "terminations": ["1.5 S (out of 2 S), with Y at 0.58 Å beneath it as cut", "0.5 S (out of 2 S), with S at 1.06 Å, S at 1.27 Å, Y at 1.52 Å, Y at 1.66 Å, S at 1.99 Å, S at 2.31 Å, Y at 2.59 Å, 2 S at 3.40 Å, Y at 3.64 Å, Y at 3.92 Å, 2 S at 4.17 Å, Y at 4.97 Å, S at 5.25 Å, S at 5.58 Å, Y at 5.91 Å, Y at 6.04 Å, S at 6.29 Å, S at 6.50 Å, 2 S at 7.59 Å and Y at 8.17 Å beneath it as cut"]}, "method": {"name": "r²SCAN+rVV10 on a slab", "program": "dft"}, "notes": ["The cut shares one plane's atoms unevenly between the two sides, and a face that ends in a whole plane can have very different values.", "The cut breaks 6.3 Y–S (2.67 to 2.73 Å) and 1.9 Ga–S (2.25 to 2.32 Å) bonds per nm², for the two new faces together.", "The slab's two sides differ, so its energy and stress are their means, and any pair of numbers is in the order of the terminations.", "The slab is bare and stoichiometric. A learned potential (PET-OMat) chose its cut.", "The remaining notes are on the crystal's structure and ground state.", "The gap in r²SCAN+rVV10 is typically 20 to 30% too narrow, by our tests."], "caution": "Some of these results are doubtful; see the notes after them.", "values": {"mean_surface_energy_J_per_m2": null, "ionisation_energy_eV": null, "electron_affinity_eV": null}, "structure": {"cell": {"a": 7.938, "b": 10.174, "c": 10.308, "alpha": 106.14, "beta": 100.08, "gamma": 101.85}, "sites": [["Y", "2i", 0.0372, 0.1953, 0.4577], ["Y", "2i", 0.1359, 0.8557, 0.2214], ["Y", "2i", 0.2486, 0.4883, 0.0144], ["Y", "2i", 0.3118, 0.8191, 0.8756], ["Y", "2i", 0.3624, 0.1571, 0.7641], ["Ga", "2i", 0.379, 0.5963, 0.474], ["S", "2i", 0.0509, 0.6675, 0.9567], ["S", "2i", 0.0888, 0.9793, 0.813], ["S", "2i", 0.1406, 0.3228, 0.7382], ["S", "2i", 0.1927, 0.659, 0.606], ["S", "2i", 0.2279, 0.0036, 0.4929], ["S", "2i", 0.3323, 0.3528, 0.3995], ["S", "2i", 0.3484, 0.6772, 0.2839], ["S", "2i", 0.4171, 0.9919, 0.1534], ["S", "2i", 0.4812, 0.334, 0.0371]], "relaxed_in": "r²SCAN+rVV10", "starting_structure": "a guess, made by putting other elements into another crystal's structure, and relaxing or resizing it with learned potentials", "slab": {"atoms": 180, "thickness_A": 28.8, "surface_cell": {"a": 10.17, "b": 15.88, "gamma": 78.2}}}, "ground_state": {"method": "r²SCAN+rVV10", "program": "dft", "energy_above_hull_meV_per_atom": 30, "magnetic_order": "none"}, "notes_on_the_results": {"notes": ["As cut, the slab has an electric field inside, from a polar cut or from charge that passes between its sides, and it wasn't relaxed. Another termination of this face needn't have one. Such a field tilts a slab's levels, and makes its energy depend on its thickness. So its figures are unreliable, and none is given as a value."], "on_the_method": {"known_error": "None applies, since it gives no value."}}, "run_times": {"this_property": ["The learned potential PET-OMat, first guess at the structure, which DFT may not use (30 atoms): 9 s on 4 vCPUs (Intel Xeon).", "The learned potential PET-OMat, screening and relaxations of candidate slabs, 4 runs: from 2.0 min (at most 128 atoms, 1 face) to 11 min (at most 200 atoms, 4 faces) on 16 vCPUs, summing to 25 min.", "r²SCAN+rVV10 relaxation in a fixed cell, 8 runs (cell with vacuum): from 23 s (60 atoms, 6 k-points, 5 steps) to 1.8 min (90 atoms, 6 k-points, 5 steps) on 16 vCPUs, summing to 7.1 min.", "r²SCAN+rVV10 single point, 19 runs: from 5 s (30 atoms, 18 k-points) to 3.4 min (60 atoms, 168 k-points) on 16 vCPUs, summing to 16 min.", "r²SCAN+rVV10 single point (180 atoms, 24 k-points, cell with vacuum): 15 min on 32 vCPUs (Intel Xeon).", "r²SCAN+rVV10 single point with band energies, 6 runs: from 4 s (30 atoms, 12 k-points, bands at 1 k-point) to 3.2 min (90 atoms, 6 k-points, bands at 17 k-points, cell with vacuum) on 16 vCPUs, summing to 9.6 min.", "HSE06 single point (30 atoms, 12 k-points): 38 s on 32 vCPUs (Intel Xeon).", "HSE06 single point, 4 runs (60 atoms, cell with vacuum): from 1.9 min (2 k-points) to 3.9 min (4 k-points) on 16 vCPUs (Intel Xeon), summing to 12 min.", "Together these used 27 vCPU-hours.", "These runs were for 5 cuts of its faces together."]}}